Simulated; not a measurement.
{"formula": "Ba2Ag5CmS6", "space_group": "C2/m", "property": "effective masses", "method": {"name": "r²SCAN without spin–orbit coupling or phonons, as the bare bands' conductivity masses, averaged over each edge's carriers at 300 K", "program": "The DFT code and BoltzTraP2 26.3.1", "known_error": "We have no test on magnets or on f bands, whose masses depend strongly on the functional."}, "notes": ["A carrier's mass is the harmonic mean over directions.", "The distance to the next band is the least at one k-point, among the states within 0.1 eV of the edge.", "The moments are held in their order, which a real crystal may have lost at 300 K. Another order, even of nearly the same energy, can halve or double a heavy mass.", "In reality an actinide's 5f bands are much changed by spin–orbit coupling and by correlation, which are left out, so the figures for any edge that is made of them are only a rough guide.", "The remaining notes are on the crystal's structure and ground state.", "Nearly all the compounds of Cm from which the hull is built are copies of like elements' compounds, so a missing competing phase is likelier than usual.", "The gap in r²SCAN is typically 20 to 30% too narrow, by our tests.", "r²SCAN can choose the wrong magnetic order, or give one to a crystal that really has none."], "structure": {"cell": {"a": 13.98, "b": 4.215, "c": 11.225, "beta": 94.94}, "sites": [["Ag", "2a", 0, 0, 0], ["Ag", "4i", 0.019, 0, 0.2529], ["Ag", "4i", 0.3559, 0, 0.0396], ["Ba", "4i", 0.2526, 0, 0.7056], ["Cm", "2d", 0, 0.5, 0.5], ["S", "4i", 0.1281, 0, 0.4511], ["S", "4i", 0.1584, 0, 0.1003], ["S", "4i", 0.4133, 0, 0.2636]], "relaxed_in": "r²SCAN", "starting_structure": "a guess, made by putting other elements into another crystal's structure, with its cell estimated from like compounds, by learned potentials and a fit to DFT's volumes"}, "values": {"electron_mass_mₑ": 0.69, "electron_masses_by_direction_mₑ": {"along b": 0.49, "at 16° from [10−1]": 0.59, "at 21° from the normal to the ab plane": 1.7}, "electron_density_of_states_mass_mₑ": 0.71, "effective_density_of_conduction_states_at_300_K_per_cm3": 1.5e+19, "distance_to_the_next_conduction_band_of_its_spin_eV": 0.42, "hole_mass_mₑ": 1.1, "hole_masses_by_direction_mₑ": {"along b": 0.63, "at 19° from [10−1]": 1.5, "at 7° from [101]": 2.6}, "hole_density_of_states_mass_mₑ": 1.2, "effective_density_of_valence_states_at_300_K_per_cm3": 3.2e+19, "distance_to_the_next_valence_band_of_its_spin_eV": 0.26}, "ground_state": {"method": "r²SCAN", "program": "dft", "energy_above_hull_meV_per_atom": 0, "magnetic_order": "antiferromagnetic"}, "notes_on_the_results": {"notes": ["The magnetic cell is twice as large as the crystal's primitive cell. That folds the bands, so the next band can be the same one, brought from another wavevector."]}, "run_times": {"this_property": ["r²SCAN single point with band energies, 9 runs (28 atoms, 72 k-points, spin-polarised): from 3.1 min (bands at 42 k-points) to 12 min (bands at 160 k-points) on 16 vCPUs (Intel Xeon), summing to 62 min.", "BoltzTraP2, band interpolation and Boltzmann transport (28 atoms, 12 bands, 554 irreducible k-points): 5 s on 4 vCPUs (AMD EPYC).", "Together these used 17 vCPU-hours."]}}